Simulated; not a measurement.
{"formula": "La4SiAs2", "space_group": "I-42d", "property": "Bader charges", "method": {"name": "r²SCAN+rVV10, with Bader's analysis of the density", "program": "our DFT code", "known_error": "In our tests on over 100 crystals, our DFT code's and VASP's mean charges of an element differed by 0.01 e in the median, and by about 0.3 e at most, in perchlorates, where our DFT code's match a calculation with all the electrons."}, "notes": ["A Bader charge is not an oxidation state: in a salt it's usually smaller, and in an alloy it also counts how the atoms share the space.", "Our own script averages the atoms' charges, and gives any maximum of the density on a bond between two like atoms of a non-metal or metalloid to those atoms.", "Electrons between the atoms, as in an electride, count as an atom's unless the density has a maximum there."], "structure": {"cell": {"a": 9.215, "c": 9.225}, "sites": [["La", "16e", 0.0662, 0.1828, 0.3056], ["Si", "4a", 0, 0, 0], ["As", "8d", 0.3753, 0.25, 0.125]], "relaxed_in": "r²SCAN+rVV10", "starting_structure": "a guess, made by putting other elements into another crystal's structure, and relaxing or resizing it with learned potentials"}, "values": {"mean_charges_e": {"La": 1.36, "Si": -1.9, "As": -1.76}, "mean_basin_volumes_Å3": {"La": 24.2, "Si": 33.3, "As": 32.8}}, "ground_state": {"method": "r²SCAN+rVV10", "program": "our DFT code", "energy_above_hull_meV_per_atom": 13, "magnetic_order": "none"}, "run_times": {"this_property": ["Our DFT code, r²SCAN+rVV10 single point with Bader charges (14 atoms, 256 k-points): 21 s on 16 vCPUs (AMD EPYC)."]}}